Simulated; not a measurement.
{"series": "added HX (0.9 per nm², or 1/2 for each (1×1) cell of the unreconstructed face), on bare monoclinic WO₃(001)", "what_changes": "the halogen X", "about": "These values are gathered from the members' own records, and the series may have further members that aren't given here. A pair of members is compared in the methods that have both. The methods disagree on it if two put it in opposite orders, each by more than any stated margin, and it's otherwise too close to tell if one is within that margin. Signs are counted likewise. A percentage is null where the mean size is within the margin. Agreement between methods doesn't show that they're right.", "quantities": [{"quantity": "the mean energy of HX(g) → HX(surface, split or whole), in eV", "methods_and_checks": ["r²SCAN+rVV10, on the lowest structures that a search on learned potentials and DFT's relaxations found. A mean or a change counts from the starting surface. RPBE, rev-vdW-DF2 and HSE06 are single points on the r²SCAN+rVV10 structures and lattice, and of those only rev-vdW-DF2 has dispersion. The cell keeps the untreated lattice, so a modified layer can be strained. Energies have no zero-point, thermal or spin–orbit terms, and none is a barrier. These values haven't been checked against measurements."], "members": [{"member": "F", "note": "The added atoms lie on the surface, and break none of its back bonds. Still whole: 1 of the 1 HF.", "r²SCAN+rVV10": -0.87, "RPBE": -0.14, "rev-vdW-DF2": -0.71, "HSE06": -0.47}, {"member": "Cl", "note": "The added atoms lie on the surface, and break none of its back bonds. Still whole: 0 of the 1 HCl.", "r²SCAN+rVV10": -0.71, "RPBE": 0.26, "rev-vdW-DF2": -0.54, "HSE06": -0.22}, {"member": "Br", "note": "The added atoms lie on the surface, and break none of its back bonds. Still whole: 0 of the 1 HBr.", "r²SCAN+rVV10": -0.79, "RPBE": 0.2, "rev-vdW-DF2": -0.61, "HSE06": -0.29}], "agreement": {"margin": 0.03, "all methods": {"on_each_member's_sign": {"agree": 1, "disagree": 2}, "on_each_pair's_order": {"agree": 3, "disagree": 0}}, "RPBE against r²SCAN+rVV10": {"on_each_member's_sign": {"agree": 1, "disagree": 2}, "on_each_pair's_order": {"agree": 3, "disagree": 0}, "mean_difference": 0.897, "mean_absolute_difference_as_percent_of_the_mean_size": 113.5, "mean_absolute_difference_in_changes_between_members_as_percent_of_their_mean_size": 162.5}, "rev-vdW-DF2 against r²SCAN+rVV10": {"on_each_member's_sign": {"agree": 3, "disagree": 0}, "on_each_pair's_order": {"agree": 3, "disagree": 0}, "mean_difference": 0.17, "mean_absolute_difference_as_percent_of_the_mean_size": 21.5, "mean_absolute_difference_in_changes_between_members_as_percent_of_their_mean_size": 12.5}, "HSE06 against r²SCAN+rVV10": {"on_each_member's_sign": {"agree": 3, "disagree": 0}, "on_each_pair's_order": {"agree": 3, "disagree": 0}, "mean_difference": 0.463, "mean_absolute_difference_as_percent_of_the_mean_size": 58.6, "mean_absolute_difference_in_changes_between_members_as_percent_of_their_mean_size": 62.5}}}, {"quantity": "the rise of the vacuum level over the slab's inside, in eV", "methods_and_checks": ["r²SCAN+rVV10, on the lowest structures that a search on learned potentials and DFT's relaxations found. A mean or a change counts from the starting surface. RPBE, rev-vdW-DF2 and HSE06 are single points on the r²SCAN+rVV10 structures and lattice, and of those only rev-vdW-DF2 has dispersion. The cell keeps the untreated lattice, so a modified layer can be strained. Energies have no zero-point, thermal or spin–orbit terms, and none is a barrier. These values haven't been checked against measurements."], "members": [{"member": "F", "r²SCAN+rVV10": 0.0, "RPBE": 0.0, "rev-vdW-DF2": -0.01, "HSE06": 0.0}, {"member": "Cl", "r²SCAN+rVV10": 0.19, "RPBE": 0.19, "rev-vdW-DF2": 0.17, "HSE06": 0.2}, {"member": "Br", "r²SCAN+rVV10": 0.19, "RPBE": 0.19, "rev-vdW-DF2": 0.15, "HSE06": 0.21}], "agreement": {"margin": 0.03, "all methods": {"on_each_member's_sign": {"agree": 2, "disagree": 0, "too_close_to_tell": 1}, "on_each_pair's_order": {"agree": 2, "disagree": 0, "too_close_to_tell": 1}}, "RPBE against r²SCAN+rVV10": {"on_each_member's_sign": {"agree": 2, "disagree": 0, "too_close_to_tell": 1}, "on_each_pair's_order": {"agree": 2, "disagree": 0, "too_close_to_tell": 1}, "mean_difference": 0.0, "mean_absolute_difference_as_percent_of_the_mean_size": 0.0, "mean_absolute_difference_in_changes_between_members_as_percent_of_their_mean_size": 0.0}, "rev-vdW-DF2 against r²SCAN+rVV10": {"on_each_member's_sign": {"agree": 2, "disagree": 0, "too_close_to_tell": 1}, "on_each_pair's_order": {"agree": 2, "disagree": 0, "too_close_to_tell": 1}, "mean_difference": -0.0233, "mean_absolute_difference_as_percent_of_the_mean_size": 18.4, "mean_absolute_difference_in_changes_between_members_as_percent_of_their_mean_size": 15.8}, "HSE06 against r²SCAN+rVV10": {"on_each_member's_sign": {"agree": 2, "disagree": 0, "too_close_to_tell": 1}, "on_each_pair's_order": {"agree": 2, "disagree": 0, "too_close_to_tell": 1}, "mean_difference": 0.01, "mean_absolute_difference_as_percent_of_the_mean_size": 7.9, "mean_absolute_difference_in_changes_between_members_as_percent_of_their_mean_size": 10.5}}}]}